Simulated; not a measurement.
{"formula": "Sc3ZrGa12", "space_group": "P4/mmm", "property": "orbital make-up of the electronic states", "method": {"name": "r²SCAN, with Löwdin's projections of the states", "program": "our DFT code", "known_error": "In our tests on 61 crystals, our DFT code and VASP agreed within 0.05 eV on a centre and 1 point on a share nine times in ten, but another choice of orbitals often changes a share by 10 to 60% of itself, and typically moves a centre by 0.1 eV, or by 0.3 for an early metal's d and 0.7 for a metal's p."}, "notes": ["Our DFT code projects the states on free atoms' orbitals, made orthogonal by Löwdin's method, and our own script averages over energy, so counts and shares are approximate.", "A shell's centre is the mean energy of the middle 80% of its filled states, over all its element's atoms, and its marks are the means around their 10% and 90% points. Its count includes its share of the bonds, so a formally empty shell has one too.", "Energies are from the Fermi level, and states are counted down to −17 eV. A shell may have gaps between its marks, so its centre is a mean and needn't be a level. Weight in a distant band can pull a mark far out, and the centre too.", "Densities of states are of both spins, and are converged to about 5%, except beside narrow peaks and in dips. Those at the Fermi level are averaged over about 0.1 eV, so beside a steep edge they take in its tail.", "The rest of the states lies in shells that aren't named, such as most elements' outer s, or in no orbital, as between the atoms. Most metals' empty p shells aren't projected on, so their neighbours' counts and shares take in part of that weight.", "The d shell of Sc is wide enough to take in part of the neighbours' states, so its weight in the filled states and at the Fermi level can be too high."], "values": {"filled_shells": {"Sc 3d": {"electrons_per_atom": 2.1, "centre_eV": -2.35, "lower_mark_eV": -6.4, "upper_mark_eV": -0.4}, "Zr 4d": {"electrons_per_atom": 3.3, "centre_eV": -2.8, "lower_mark_eV": -6.7, "upper_mark_eV": -0.6}, "Ga 4s": {"electrons_per_atom": 1.1, "centre_eV": -6.54, "lower_mark_eV": -10.2, "upper_mark_eV": -2.1}, "Ga 4p": {"electrons_per_atom": 2.0, "centre_eV": -3.96, "lower_mark_eV": -8.8, "upper_mark_eV": -1.0}}, "states_at_the_fermi_level_per_eV_per_atom": 0.37, "mean_states_per_eV_per_atom_in_ranges_from_the_fermi_level": {"−1.5 to 0 eV": 0.33, "−0.3 to 0 eV": 0.38, "0 to 0.3 eV": 0.31, "0 to 1.5 eV": 0.41}, "shares_at_the_fermi_level_percent": {"Ga 4p": 42, "Sc 3d": 23, "Ga 4s": 22, "Zr 4d": 9, "the rest": 4}, "states_at_the_fermi_level_per_eV_per_atom_of_its_element": {"Sc 3d": 0.47, "Zr 4d": 0.53, "Ga 4s": 0.11, "Ga 4p": 0.21}}, "structure": {"cell": {"a": 4.076, "c": 16.315}, "sites": [["Sc", "1a", 0, 0, 0], ["Sc", "2g", 0, 0, 0.2501], ["Zr", "1b", 0, 0, 0.5], ["Ga", "1c", 0.5, 0.5, 0], ["Ga", "1d", 0.5, 0.5, 0.5], ["Ga", "2h", 0.5, 0.5, 0.2497], ["Ga", "4i", 0, 0.5, 0.1247], ["Ga", "4i", 0, 0.5, 0.373]], "relaxed_in": "r²SCAN", "starting_structure": "a guess, made by putting other elements into another crystal's structure, and relaxing or resizing it with learned potentials"}, "ground_state": {"method": "r²SCAN", "program": "our DFT code", "energy_above_hull_meV_per_atom": 6, "magnetic_order": "none"}, "notes_on_the_results": {"notes": ["Within 1.5 eV of the Fermi level the density of states, per eV and atom and averaged over about 0.1 eV, is highest (0.52) at +0.95 eV. Within 1.5 eV of the Fermi level it is lowest (0.26) at −1.05 eV."]}, "run_times": {"this_property": ["Our DFT code, r²SCAN single point with density of states (16 atoms, 243 k-points, 1,024-point k-mesh for the density of states): 29 s on 16 vCPUs (AMD EPYC)."]}}